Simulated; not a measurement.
{"series": "Slip in wurtzite CdSe", "what_changes": "the fault or slip", "about": "These values are gathered from the members' own records, and the series may have further members that aren't given here. A pair of members is compared in the methods that have both. The methods disagree on it if two put it in opposite orders, each by more than any stated margin, and it's otherwise too close to tell if one is within that margin. Signs are counted likewise. A percentage is null where the mean size is within the margin. Agreement between methods doesn't show that they're right.", "quantities": [{"quantity": "the highest energy on the straight path, in mJ/m²", "methods_and_checks": ["r²SCAN relaxed a member in the DFT code, with plane waves and PAW, and any other functional is a single point on that structure, scaled to its own volume but for HSE06 and TASK. The energy of slip hasn't been checked against measurements."], "members": [{"member": "slip by 1/3[-1 -1 2 3] on (1 1 -2 2)", "r2SCAN": 862.0, "HSE06": 832.0, "PBEsol": 865.0, "LDA": 964.0}, {"member": "slip by 1/3[-1 2 -1 0] on (1 0 -1 0)", "r2SCAN": 507.0, "HSE06": 540.0, "PBEsol": 492.0, "LDA": 517.0}, {"member": "slip by 1/3[-1 2 -1 0] on (1 0 -1 0), between its closer planes", "r2SCAN": 893.0, "HSE06": 844.0, "PBEsol": 908.0, "LDA": 1013.0}, {"member": "slip by 1/3[1 -1 0 0] on (0 0 0 1), in the glide set", "r2SCAN": 579.0, "HSE06": 562.0, "PBEsol": 601.0, "LDA": 665.0}, {"member": "slip by 1/3[2 -1 -1 0] on (0 0 0 1), in the shuffle set", "r2SCAN": 500.0, "HSE06": 541.0, "PBEsol": 476.0, "LDA": 496.0}, {"member": "slip by [0 0 0 1] on (1 0 -1 0)", "note": "A relaxation ended before it had converged. On the straight path the crystal came apart at 0.38, 0.44 and 0.50 of the vector, so the energy there is that of two constrained faces, and no barrier to slip.", "r2SCAN": 1010.0, "HSE06": 914.0, "PBEsol": 977.0, "LDA": 1147.0}], "agreement": {"margin": 5.0, "all methods": {"on_each_member's_sign": {"agree": 6, "disagree": 0}, "on_each_pair's_order": {"agree": 14, "disagree": 0, "too_close_to_tell": 1}}, "HSE06 against r2SCAN": {"on_each_member's_sign": {"agree": 6, "disagree": 0}, "on_each_pair's_order": {"agree": 14, "disagree": 0, "too_close_to_tell": 1}, "mean_difference": -19.7, "mean_absolute_difference_as_percent_of_the_mean_size": 6.1, "mean_absolute_difference_in_changes_between_members_as_percent_of_their_mean_size": 23.7}, "PBEsol against r2SCAN": {"on_each_member's_sign": {"agree": 6, "disagree": 0}, "on_each_pair's_order": {"agree": 15, "disagree": 0}, "mean_difference": -5.33, "mean_absolute_difference_as_percent_of_the_mean_size": 2.6, "mean_absolute_difference_in_changes_between_members_as_percent_of_their_mean_size": 10.3}, "LDA against r2SCAN": {"on_each_member's_sign": {"agree": 6, "disagree": 0}, "on_each_pair's_order": {"agree": 15, "disagree": 0}, "mean_difference": 75.2, "mean_absolute_difference_as_percent_of_the_mean_size": 10.5, "mean_absolute_difference_in_changes_between_members_as_percent_of_their_mean_size": 26.3}}}, {"quantity": "the highest energy on the path that relaxes sideways, in mJ/m²", "methods_and_checks": ["r²SCAN relaxed a member in the DFT code, with plane waves and PAW, and any other functional is a single point on that structure, scaled to its own volume but for HSE06 and TASK. The energy of slip hasn't been checked against measurements."], "members": [{"member": "slip by 1/3[-1 -1 2 3] on (1 1 -2 2)", "r2SCAN": 779.0, "HSE06": 751.0, "PBEsol": 780.0, "LDA": 878.0}, {"member": "slip by 1/3[-1 2 -1 0] on (1 0 -1 0)", "r2SCAN": 471.0, "HSE06": 485.0, "PBEsol": 465.0, "LDA": 507.0}, {"member": "slip by 1/3[-1 2 -1 0] on (1 0 -1 0), between its closer planes", "r2SCAN": 833.0, "HSE06": 779.0, "PBEsol": 848.0, "LDA": 954.0}, {"member": "slip by 1/3[2 -1 -1 0] on (0 0 0 1), in the shuffle set", "r2SCAN": 422.0, "HSE06": 479.0, "PBEsol": 398.0, "LDA": 404.0}], "agreement": {"margin": 5.0, "all methods": {"on_each_member's_sign": {"agree": 4, "disagree": 0}, "on_each_pair's_order": {"agree": 6, "disagree": 0}}, "HSE06 against r2SCAN": {"on_each_member's_sign": {"agree": 4, "disagree": 0}, "on_each_pair's_order": {"agree": 6, "disagree": 0}, "mean_difference": -2.75, "mean_absolute_difference_as_percent_of_the_mean_size": 6.1, "mean_absolute_difference_in_changes_between_members_as_percent_of_their_mean_size": 24.3}, "PBEsol against r2SCAN": {"on_each_member's_sign": {"agree": 4, "disagree": 0}, "on_each_pair's_order": {"agree": 6, "disagree": 0}, "mean_difference": -3.5, "mean_absolute_difference_as_percent_of_the_mean_size": 1.8, "mean_absolute_difference_in_changes_between_members_as_percent_of_their_mean_size": 8.0}, "LDA against r2SCAN": {"on_each_member's_sign": {"agree": 4, "disagree": 0}, "on_each_pair's_order": {"agree": 6, "disagree": 0}, "mean_difference": 59.5, "mean_absolute_difference_as_percent_of_the_mean_size": 10.9, "mean_absolute_difference_in_changes_between_members_as_percent_of_their_mean_size": 31.1}}}]}